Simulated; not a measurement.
{"formula": "FrAgMgS2", "space_group": "Cmme", "property": "Bader charges", "method": {"name": "r²SCAN+rVV10, with Bader's analysis of the density", "program": "our DFT code", "known_error": "In our tests on over 100 crystals, our DFT code's and VASP's mean charges of an element differed by 0.01 e in the median, and by about 0.3 e at most, in perchlorates, where our DFT code's match a calculation with all the electrons."}, "notes": ["A Bader charge is not an oxidation state: in a salt it's usually smaller, and in an alloy it also counts how the atoms share the space.", "Our own script averages the atoms' charges, and gives any maximum of the density on a bond between two like atoms of a non-metal or metalloid to those atoms.", "The values leave out spin–orbit coupling.", "The remaining notes are on the crystal's structure and ground state.", "Nearly all the compounds of Fr from which the hull is built are copies of like elements' compounds, so a missing competing phase is likelier than usual.", "r²SCAN+rVV10 puts Cu's and Ag's filled d levels too high, so such a compound's gap is typically 0.6 to 1.1 eV too narrow, and can close."], "structure": {"cell": {"a": 6.197, "b": 14.22, "c": 6.232}, "sites": [["Fr", "4g", 0, 0.25, 0.2273], ["Ag", "4c", 0, 0, 0], ["Mg", "4b", 0.25, 0, 0.5], ["S", "8m", 0, 0.1023, 0.6997]], "relaxed_in": "r²SCAN+rVV10", "starting_structure": "a guess, made by putting other elements into another crystal's structure, with its cell estimated from like compounds, by learned potentials and a fit to DFT's volumes"}, "values": {"mean_charges_e": {"Fr": 0.83, "Ag": 0.23, "Mg": 1.66, "S": -1.36}, "mean_basin_volumes_Å3": {"Fr": 40.4, "Ag": 23.5, "Mg": 6.1, "S": 33.7}}, "ground_state": {"method": "r²SCAN+rVV10", "program": "our DFT code", "energy_above_hull_meV_per_atom": 0, "magnetic_order": "none"}, "run_times": {"this_property": ["Our DFT code, r²SCAN+rVV10 single point with Bader charges (10 atoms, 144 k-points): 19 s on 4 vCPUs (AMD EPYC)."]}}